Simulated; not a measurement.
{"series": "The 180° wall on (10-10), the zigzag inversion boundary IDB*, in AlN, with a proton bound to N, with a charge of +1, at (0.667, 0.333, 0) of the non-polar parent's cell", "what_changes": "the cell's width", "about": "These values are gathered from the members' own records, and the series may have further members that aren't given here. A pair of members is compared in the methods that have both. The methods disagree on it if two put it in opposite orders, each by more than any stated margin, and it's otherwise too close to tell if one is within that margin. Signs are counted likewise. A percentage is null where the mean size is within the margin. Agreement between methods doesn't show that they're right.", "quantities": [{"quantity": "the defect's binding energy to the wall, in eV", "methods_and_checks": ["Plane-wave PAW DFT at 0 K in the DFT code. The structures are r²SCAN+rVV10's, and the other methods are single points on those, scaled to their own lattices. No measured binding energy was found. In cells of 1.5 to 2.25 times the area, those of 54 cases in wurtzites changed on average by 7% of their mean size (one more took another form), three in PbTiO₃ by 27% and nine in HfO₂ by 23%."], "members": [{"member": "one defect to 93 Å²", "note": "Deep in A the defect shifted 1 of the rows beside it by over a third of a reversal. Deep in B the defect shifted 1 of the rows beside it by over a third of a reversal. ", "r²SCAN+rVV10": 0.552, "r²SCAN": 0.525, "PBEsol": 0.548, "LDA": 0.573, "HSE06": 0.538}, {"member": "one defect to 185 Å²", "r²SCAN+rVV10": 0.554, "r²SCAN": 0.528, "PBEsol": 0.55, "LDA": 0.576, "HSE06": 0.541}], "agreement": {"margin": 0.02, "all methods": {"on_each_member's_sign": {"agree": 2, "disagree": 0}, "on_each_pair's_order": {"agree": 0, "disagree": 0, "too_close_to_tell": 1}}, "r²SCAN against r²SCAN+rVV10": {"on_each_member's_sign": {"agree": 2, "disagree": 0}, "on_each_pair's_order": {"agree": 0, "disagree": 0, "too_close_to_tell": 1}, "mean_difference": -0.0265, "mean_absolute_difference_as_percent_of_the_mean_size": 4.8, "mean_absolute_difference_in_changes_between_members_as_percent_of_their_mean_size": null}, "PBEsol against r²SCAN+rVV10": {"on_each_member's_sign": {"agree": 2, "disagree": 0}, "on_each_pair's_order": {"agree": 0, "disagree": 0, "too_close_to_tell": 1}, "mean_difference": -0.004, "mean_absolute_difference_as_percent_of_the_mean_size": 0.7, "mean_absolute_difference_in_changes_between_members_as_percent_of_their_mean_size": null}, "LDA against r²SCAN+rVV10": {"on_each_member's_sign": {"agree": 2, "disagree": 0}, "on_each_pair's_order": {"agree": 0, "disagree": 0, "too_close_to_tell": 1}, "mean_difference": 0.0215, "mean_absolute_difference_as_percent_of_the_mean_size": 3.9, "mean_absolute_difference_in_changes_between_members_as_percent_of_their_mean_size": null}, "HSE06 against r²SCAN+rVV10": {"on_each_member's_sign": {"agree": 2, "disagree": 0}, "on_each_pair's_order": {"agree": 0, "disagree": 0, "too_close_to_tell": 1}, "mean_difference": -0.0135, "mean_absolute_difference_as_percent_of_the_mean_size": 2.4, "mean_absolute_difference_in_changes_between_members_as_percent_of_their_mean_size": null}}}, {"quantity": "the barrier of the step through the defect, as the mean of its two directions, less the clean wall's, in eV", "methods_and_checks": ["Plane-wave PAW DFT at 0 K in the DFT code. The structures are r²SCAN+rVV10's, and the other methods are single points on those, scaled to their own lattices. These barriers are for a periodic cell, and none has been checked against a measurement. In AlN eight defects' effects on one changed by 100% of their mean size, on average, in a cell of twice the area. The wall was held flat, so that all the rows of atoms in one plane reverse together. A wall that moves row by row meets lower barriers."], "members": [{"member": "one defect to 93 Å²", "note": "Deep in A the defect shifted 1 of the rows beside it by over a third of a reversal. Deep in B the defect shifted 1 of the rows beside it by over a third of a reversal. ", "r²SCAN+rVV10": -0.235, "r²SCAN": -0.222, "PBEsol": -0.263, "LDA": -0.3, "HSE06": -0.219}, {"member": "one defect to 185 Å²", "note": "Band 1 didn't fully converge, and the largest force at its top is 0.02 eV/Å.", "r²SCAN+rVV10": -0.608, "r²SCAN": -0.602, "PBEsol": -0.606, "LDA": -0.644, "HSE06": -0.603}], "agreement": {"margin": 0.02, "all methods": {"on_each_member's_sign": {"agree": 2, "disagree": 0}, "on_each_pair's_order": {"agree": 1, "disagree": 0}}, "r²SCAN against r²SCAN+rVV10": {"on_each_member's_sign": {"agree": 2, "disagree": 0}, "on_each_pair's_order": {"agree": 1, "disagree": 0}, "mean_difference": 0.0095, "mean_absolute_difference_as_percent_of_the_mean_size": 2.3, "mean_absolute_difference_in_changes_between_members_as_percent_of_their_mean_size": 1.9}, "PBEsol against r²SCAN+rVV10": {"on_each_member's_sign": {"agree": 2, "disagree": 0}, "on_each_pair's_order": {"agree": 1, "disagree": 0}, "mean_difference": -0.013, "mean_absolute_difference_as_percent_of_the_mean_size": 3.6, "mean_absolute_difference_in_changes_between_members_as_percent_of_their_mean_size": 8.0}, "LDA against r²SCAN+rVV10": {"on_each_member's_sign": {"agree": 2, "disagree": 0}, "on_each_pair's_order": {"agree": 1, "disagree": 0}, "mean_difference": -0.0505, "mean_absolute_difference_as_percent_of_the_mean_size": 12.0, "mean_absolute_difference_in_changes_between_members_as_percent_of_their_mean_size": 7.8}, "HSE06 against r²SCAN+rVV10": {"on_each_member's_sign": {"agree": 2, "disagree": 0}, "on_each_pair's_order": {"agree": 1, "disagree": 0}, "mean_difference": 0.0105, "mean_absolute_difference_as_percent_of_the_mean_size": 2.5, "mean_absolute_difference_in_changes_between_members_as_percent_of_their_mean_size": 2.9}}}, {"quantity": "the highest climb to pass the defect, in the harder direction, less the clean wall's barrier, in eV", "methods_and_checks": ["Plane-wave PAW DFT at 0 K in the DFT code. The structures are r²SCAN+rVV10's, and the other methods are single points on those, scaled to their own lattices. These barriers are for a periodic cell, and none has been checked against a measurement. In AlN eight defects' effects on one changed by 100% of their mean size, on average, in a cell of twice the area. The wall was held flat, so that all the rows of atoms in one plane reverse together. A wall that moves row by row meets lower barriers."], "members": [{"member": "one defect to 93 Å²", "note": "Deep in A the defect shifted 1 of the rows beside it by over a third of a reversal. Deep in B the defect shifted 1 of the rows beside it by over a third of a reversal. ", "r²SCAN+rVV10": 0.625, "r²SCAN": 0.598, "PBEsol": 0.601, "LDA": 0.628, "HSE06": 0.597}, {"member": "one defect to 185 Å²", "note": "Band 1 didn't fully converge, and the largest force at its top is 0.02 eV/Å.", "r²SCAN+rVV10": 0.658, "r²SCAN": 0.639, "PBEsol": 0.626, "LDA": 0.651, "HSE06": 0.638}], "agreement": {"margin": 0.02, "all methods": {"on_each_member's_sign": {"agree": 2, "disagree": 0}, "on_each_pair's_order": {"agree": 1, "disagree": 0}}, "r²SCAN against r²SCAN+rVV10": {"on_each_member's_sign": {"agree": 2, "disagree": 0}, "on_each_pair's_order": {"agree": 1, "disagree": 0}, "mean_difference": -0.023, "mean_absolute_difference_as_percent_of_the_mean_size": 3.6, "mean_absolute_difference_in_changes_between_members_as_percent_of_their_mean_size": 24.2}, "PBEsol against r²SCAN+rVV10": {"on_each_member's_sign": {"agree": 2, "disagree": 0}, "on_each_pair's_order": {"agree": 1, "disagree": 0}, "mean_difference": -0.028, "mean_absolute_difference_as_percent_of_the_mean_size": 4.4, "mean_absolute_difference_in_changes_between_members_as_percent_of_their_mean_size": 24.2}, "LDA against r²SCAN+rVV10": {"on_each_member's_sign": {"agree": 2, "disagree": 0}, "on_each_pair's_order": {"agree": 1, "disagree": 0}, "mean_difference": -0.002, "mean_absolute_difference_as_percent_of_the_mean_size": 0.8, "mean_absolute_difference_in_changes_between_members_as_percent_of_their_mean_size": 30.3}, "HSE06 against r²SCAN+rVV10": {"on_each_member's_sign": {"agree": 2, "disagree": 0}, "on_each_pair's_order": {"agree": 1, "disagree": 0}, "mean_difference": -0.024, "mean_absolute_difference_as_percent_of_the_mean_size": 3.7, "mean_absolute_difference_in_changes_between_members_as_percent_of_their_mean_size": 24.2}}}]}